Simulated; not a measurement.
{"subject": "a clean grain boundary", "material": "NiAl (CsCl type)", "boundary": "Σ33 (441)[1-10] symmetric tilt boundary", "method": "Plane-wave PAW DFT in our DFT code, at 0 K, without vibrations or spin–orbit coupling. The cell is a periodic bicrystal of 92 atoms, with two equivalent boundaries about 12 Å apart. r²SCAN relaxed its atoms (to 0.01 eV/Å, from a shaken start in place of the program's test for saddles) and its third vector, with the other two held at r²SCAN's bulk lattice. The boundary's energy is the bicrystal's excess over the perfect crystal, on the same k-points in the plane. The work of separation is the energy to part one boundary into two faces in the same repeat, so it has no plastic work and no larger reconstruction. The faces are as the cut leaves them, and may keep part of the boundary. r²SCAN relaxed the faces on a coarser mesh, and their energy is on the bicrystal's. The values in PBEsol and RPBE are single points on r²SCAN's structures, scaled evenly to each method's own bulk volume. The bicrystal's mesh has 72 k-points, a Gaussian smearing of 0.15 eV is extrapolated to none, and the smooth cutoff's middle is 480 eV in r²SCAN, 450 eV in PBEsol and 450 eV in RPBE. The search for lower electronic states was on for these energies.", "search": "Potentials only proposed the structures. 1,587 trials, many with annealing, varied the grains' slide and the boundary's number of atoms, in repeats of up to 2 coincidence cells, at the crystal's own composition. Most ran on the learned potential NEP89, and the learned potential PET-MAD ranked the best. The first two searches, which were independent, did not end on the same energy. r²SCAN relaxed 5 candidates, and this is the lowest that ended soundly, or the simplest within 0.003 J/m² plus 0.7% of it. The cut is the weakest that the potential found among 86 flat and wavy ones, with the two weakest compared in r²SCAN.", "lab_check": "Our energies of conducting compounds' boundaries have no lab check, as we found no usable measurement.", "our_tests": "These are of samples from all our crystals. Of 62 boundaries searched again, about three times as long and from other seeds, 4 fell by 3 to 5% in energy and no other by over 1%. In 30, grains 1.7 times as thick changed the energy by 1.3% on average (at most 6.5%), and the excess volume by 0.03 Å (10% of its mean). Relaxing 13 again, with no symmetry and the program's own tolerances and test for saddles, left 12 within 0.5%, while one grain of the other transformed. On six, VASP's r²SCAN was within 3% of our DFT code's in the work of separation, and in the energy within 4%, or 0.003 J/m² for a twin of 0.02.", "doubts": ["Its work of separation is an upper bound, as a larger repeat or a further search may find a weaker cut."], "geometry": {"relation": "The upper grain is the lower one turned by 180° about the boundary's normal.", "disorientation_deg": 20.1, "lower_grain's_directions": {"x": "[1-10]", "y": "[11-8]"}, "r²SCAN_lattice_constants_A": [2.864, 2.864, 2.864], "in_series": ["symmetric tilt about [1-10], at 159.9° (the tilt angle, which is 0° on (001))"]}, "boundary_energy_J_m2": {"r²SCAN": 1.355, "PBEsol": 1.277, "RPBE": 1.123}, "work_of_separation_J_m2": {"r²SCAN": 2.59, "PBEsol": 2.74, "RPBE": 2.08}, "agreement": "The methods agree on the sign of the boundary's energy, and span 17% of r²SCAN's value. The methods agree on the sign of the work of separation, and span 25% of r²SCAN's value.", "r²SCAN_form": {"about": "A bond joins unlike atoms within 3.1 Å, so any between like atoms go uncounted. An atom is disturbed if its nearest shells, of twelve or more atoms, lie, as a root mean square, over a tenth of the shortest bond from their places in either grain. A hole's radius is the distance from its middle to the nearest nucleus. Counts are for one boundary.", "excess_volume_A3_per_A2": 0.28, "repeat_in_coincidence_cells": 1, "repeat's_area_A2": 47.1, "the_boundary's_plane_is": "no mirror or glide plane", "disturbed_atoms_per_nm2": 44.6, "net_bonds_missing_per_nm2": 12.7, "bonds_cut_in_separation_per_nm2": 29.7, "shortest_distances_A": {"bicrystal": {"Al–Al": 2.57, "Al–Ni": 2.27, "Ni–Ni": 2.31}, "bulk": {"Al–Al": 2.86, "Al–Ni": 2.48, "Ni–Ni": 2.86}}, "roomiest_hole's_radius_A": {"bicrystal": 1.98, "bulk": 1.6}}, "r²SCAN_sites": {"about": "The 12 most disturbed of the boundary's unlike sites, and then the bulk's.", "columns": ["element", "height_over_the_boundary_A", "in_each_repeat", "bonds", "shortest_bond_A", "mean_bond_A", "voronoi_volume_A3"], "rows": [["Ni", -1.0, 1, 6, 2.27, 2.47, 11.8], ["Ni", 1.04, 1, 7, 2.37, 2.58, 12.0], ["Al", -1.11, 1, 7, 2.38, 2.48, 12.1], ["Ni", -0.9, 1, 8, 2.42, 2.61, 13.4], ["Al", 1.29, 1, 7, 2.36, 2.49, 12.9], ["Al", 0.12, 1, 6, 2.28, 2.4, 12.0], ["Al", 0.35, 1, 8, 2.47, 2.66, 14.2], ["Ni", 1.83, 1, 7, 2.28, 2.4, 11.3], ["Ni", -0.18, 1, 8, 2.44, 2.62, 13.2], ["Ni", 0.05, 1, 8, 2.37, 2.46, 11.6], ["Al", -1.52, 1, 7, 2.43, 2.59, 13.6], ["Al", 1.95, 1, 7, 2.41, 2.46, 12.0], ["Ni", "bulk", null, 8, 2.48, 2.48, 11.7], ["Al", "bulk", null, 8, 2.48, 2.48, 11.7]]}, "r²SCAN_other_forms": [{"repeat_in_coincidence_cells": 2, "boundary_energy_J_m2": 1.351, "excess_volume_A3_per_A2": 0.27}, {"repeat_in_coincidence_cells": 1, "boundary_energy_J_m2": 1.386, "excess_volume_A3_per_A2": 0.29}], "r²SCAN_structure": {"about": "The relaxed bicrystal, in Cartesian Å. One boundary lies at z = 11.75, and the other at about 0.", "cell": [[4.05, 0.0, 0.0], [2.025, 11.633, 0.0], [0.0, 0.0, 23.5]], "atoms": ["Ni 4.02 10.64 0.05", "Al 1.99 9.20 0.07", "Al 4.02 0.45 0.12", "Al 1.97 6.30 0.35", "Ni 4.33 4.45 1.04", "Al 2.24 3.15 1.29", "Ni 4.20 1.94 1.83", "Al 2.09 0.49 1.95", "Ni 2.08 10.71 2.07", "Al 4.10 9.28 2.11", "Ni 2.09 7.91 2.33", "Al 4.12 6.51 2.45", "Ni 2.12 5.17 2.81", "Al 4.15 3.77 3.30", "Ni 2.12 2.27 3.58", "Al 4.14 0.77 3.88", "Ni 4.14 10.94 4.07", "Al 2.11 9.60 4.23", "Ni 4.13 8.21 4.39", "Al 2.10 6.86 4.62", "Ni 4.12 5.54 4.90", "Al 2.11 4.10 5.18", "Ni 4.13 2.62 5.44", "Al 2.11 1.15 5.76", "Ni 2.11 11.33 6.06", "Al 4.13 9.96 6.29", "Ni 2.11 8.59 6.50", "Al 4.13 7.20 6.70", "Ni 2.10 5.82 6.92", "Al 4.13 4.38 7.14", "Ni 2.10 2.97 7.36", "Al 4.13 1.61 7.69", "Ni 2.10 0.15 8.02", "Al 2.11 10.34 8.36", "Ni 4.14 8.92 8.54", "Al 2.14 7.52 8.72", "Ni 4.15 6.05 8.88", "Al 2.10 4.67 9.08", "Ni 4.12 3.46 9.58", "Al 2.09 2.05 9.68", "Ni 4.11 0.71 9.88", "Al 4.11 10.67 10.23", "Al 4.26 7.64 10.64", "Ni 2.24 6.21 10.75", "Ni 2.26 8.97 10.85", "Ni 2.09 3.81 11.57", "Ni 2.06 1.00 11.80", "Al 4.09 2.43 11.82", "Al 2.06 11.19 11.87", "Al 4.11 5.34 12.10", "Ni 1.74 7.18 12.79", "Al 3.83 8.48 13.04", "Ni 1.88 9.69 13.58", "Al 3.98 11.14 13.70", "Ni 4.00 0.92 13.82", "Al 1.98 2.35 13.86", "Ni 3.99 3.72 14.08", "Al 1.96 5.13 14.20", "Ni 3.95 6.46 14.56", "Al 1.93 7.86 15.05", "Ni 3.95 9.36 15.33", "Al 1.94 10.86 15.63", "Ni 1.94 0.69 15.82", "Al 3.97 2.04 15.98", "Ni 1.94 3.42 16.14", "Al 3.97 4.77 16.37", "Ni 1.96 6.09 16.65", "Al 3.97 7.53 16.92", "Ni 1.94 9.01 17.19", "Al 3.97 10.49 17.51", "Ni 3.97 0.30 17.81", "Al 1.94 1.67 18.04", "Ni 3.97 3.04 18.25", "Al 1.94 4.43 18.45", "Ni 3.97 5.81 18.67", "Al 1.95 7.25 18.89", "Ni 3.97 8.67 19.11", "Al 1.95 10.02 19.44", "Ni 3.97 11.48 19.77", "Al 3.97 1.30 20.11", "Ni 1.93 2.71 20.29", "Al 3.94 4.11 20.47", "Ni 1.93 5.58 20.63", "Al 3.97 6.96 20.83", "Ni 1.95 8.17 21.33", "Al 3.99 9.59 21.43", "Ni 1.97 10.92 21.63", "Al 1.97 0.96 21.98", "Al 1.81 3.99 22.39", "Ni 3.84 5.42 22.50", "Ni 3.82 2.66 22.60", "Ni 3.99 7.83 23.32"]}, "run_times": ["search for the boundary's low forms, on the learned potential NEP89 (in LAMMPS) and the learned potential PET-MAD, 4 runs: 541 to 1,604 s each on 16 vCPUs (AMD EPYC).", "r²SCAN relaxation of the bulk, in our DFT code (2 atoms): 13 s on 16 vCPUs (AMD EPYC).", "r²SCAN relaxation of one form of the boundary, with single points of it and of the perfect crystal, in our DFT code, 2 runs (188 to 192 atoms): 316 to 522 s each on 32 vCPUs (AMD EPYC).", "r²SCAN relaxation of one form of the boundary, with single points of it and of the perfect crystal, in our DFT code, 3 runs (92 to 96 atoms): 220 to 300 s each on 16 vCPUs (AMD EPYC).", "r²SCAN single points of the bicrystal and the perfect crystal, in our DFT code, 2 runs (92 to 96 atoms): 1,469 to 1,480 s each on 16 vCPUs (AMD EPYC).", "search for the weakest cut, on the learned potential PET-MAD (92 atoms): 75 s on 16 vCPUs (AMD EPYC).", "r²SCAN relaxation and single point of the cleaved cell, in our DFT code, 2 runs (92 atoms): 629 to 759 s each on 32 vCPUs (AMD EPYC, Intel Xeon).", "PBEsol relaxation of the bulk, in our DFT code (2 atoms): 12 s on 16 vCPUs (AMD EPYC).", "PBEsol single points of the bicrystal and the perfect crystal, in our DFT code (92 atoms): 549 s on 16 vCPUs (AMD EPYC).", "PBEsol single point of the cleaved cell, in our DFT code (92 atoms): 276 s on 32 vCPUs (AMD EPYC).", "RPBE relaxation of the bulk, in our DFT code (2 atoms): 17 s on 16 vCPUs (AMD EPYC).", "RPBE single points of the bicrystal and the perfect crystal, in our DFT code (92 atoms): 527 s on 16 vCPUs (AMD EPYC).", "RPBE single point of the cleaved cell, in our DFT code (92 atoms): 316 s on 32 vCPUs (Intel Xeon).", "r²SCAN single points of the bicrystal and the perfect crystal, in our DFT code (188 atoms): 1,148 s on 32 vCPUs (AMD EPYC)."]}